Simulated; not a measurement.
{"formula": "Ag3InGa8Se14", "space_group": "Cm", "property": "Bader charges", "method": {"name": "r²SCAN+rVV10, with Bader's analysis of the density", "program": "our DFT code", "known_error": "In our tests on over 100 crystals, our DFT code's and VASP's mean charges of an element differed by 0.01 e in the median, and by about 0.3 e at most, in perchlorates, where our DFT code's match a calculation with all the electrons."}, "notes": ["A Bader charge is not an oxidation state: in a salt it's usually smaller, and in an alloy it also counts how the atoms share the space.", "Our own script averages the atoms' charges, and gives any maximum of the density on a bond between two like atoms of a non-metal or metalloid to those atoms.", "The remaining notes are on the crystal's structure and ground state.", "r²SCAN+rVV10 puts Cu's and Ag's filled d levels too high, so such a compound's gap is typically 0.6 to 1.1 eV too narrow, and can close."], "values": {"mean_charges_e": {"Ag": 0.31, "In": 0.71, "Ga": 1.07, "Se": -0.73}, "mean_basin_volumes_Å3": {"Ag": 22.5, "In": 32.7, "Ga": 14.5, "Se": 31.0}}, "structure": {"cell": {"a": 12.87, "b": 11.66, "c": 9.647, "beta": 115.99}, "sites": [["Ag", "2a", 0, 0, 0], ["Ag", "2a", 0.2051, 0, 0.7884], ["Ag", "2a", 0.4215, 0, 0.5436], ["In", "2a", 0.5525, 0, 0.0316], ["Ga", "4b", 0.109, 0.1666, 0.3664], ["Ga", "4b", 0.2011, 0.3305, 0.7697], ["Ga", "4b", 0.3039, 0.1651, 0.1619], ["Ga", "4b", 0.4055, 0.3293, 0.5651], ["Se", "2a", 0.2037, 0, 0.5094], ["Se", "2a", 0.4219, 0, 0.2768], ["Se", "2a", 0.7744, 0, 0.9237], ["Se", "2a", 0.9845, 0, 0.7104], ["Se", "4b", 0.0044, 0.325, 0.7312], ["Se", "4b", 0.1084, 0.1941, 0.1208], ["Se", "4b", 0.2017, 0.3383, 0.5147], ["Se", "4b", 0.3235, 0.1805, 0.926], ["Se", "4b", 0.404, 0.3386, 0.3123]], "relaxed_in": "r²SCAN+rVV10", "starting_structure": "a guess, made by putting other elements into another crystal's structure, and relaxing or resizing it with learned potentials"}, "ground_state": {"method": "r²SCAN+rVV10", "program": "our DFT code", "energy_above_hull_meV_per_atom": 5, "magnetic_order": "none"}, "run_times": {"this_property": ["Our DFT code, r²SCAN+rVV10 single point with Bader charges (26 atoms, 72 k-points): 49 s on 16 vCPUs (AMD EPYC)."]}}